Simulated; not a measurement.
{"formula": "Fr2Te", "space_group": "Fm-3m", "property": "Bader charges", "method": {"name": "r²SCAN+rVV10, with Bader's analysis of the density", "program": "our DFT code", "known_error": "In our tests on over 100 crystals, our DFT code's and VASP's mean charges of an element differed by 0.01 e in the median, and by about 0.3 e at most, in perchlorates, where our DFT code's match a calculation with all the electrons."}, "notes": ["A Bader charge is not an oxidation state: in a salt it's usually smaller, and in an alloy it also counts how the atoms share the space.", "Our own script averages the atoms' charges, and gives any maximum of the density on a bond between two like atoms of a non-metal or metalloid to those atoms.", "The values leave out spin–orbit coupling.", "The remaining notes are on the crystal's structure and ground state.", "Nearly all the compounds of Fr from which the hull is built are copies of like elements' compounds, so a missing competing phase is likelier than usual.", "The gap in r²SCAN+rVV10 is typically 20 to 30% too narrow, by our tests."], "caution": "The crystal's structure or ground state is in some doubt; see the notes after the results.", "values": {"mean_charges_e": {"Fr": 0.73, "Te": -1.45}, "mean_basin_volumes_Å3": {"Fr": 48.7, "Te": 65.2}}, "structure": {"cell": {"a": 9}, "sites": [["Fr", "8c", 0.25, 0.25, 0.25], ["Te", "4a", 0, 0, 0]], "relaxed_in": "r²SCAN+rVV10", "starting_structure": "a guess, made by putting other elements into another crystal's structure, with its cell estimated from like compounds, by learned potentials and a fit to DFT's volumes"}, "ground_state": {"method": "r²SCAN+rVV10", "program": "our DFT code", "energy_above_hull_meV_per_atom": 24, "magnetic_order": "none"}, "notes_on_the_results": {"notes": ["The basins leave out 11% of the cell, where the density is under 0.001 electrons per bohr³.", "The remaining notes are on the crystal's structure and ground state.", "The crystal lies 24 meV per atom above another structure of this formula, one built by analogy with a form of Cs₂Se, in space group Pnma."]}, "run_times": {"this_property": ["Our DFT code, r²SCAN+rVV10 single point with Bader charges (3 atoms, 6×6×6 k-mesh): 18 s on 4 vCPUs (Intel Xeon)."]}}